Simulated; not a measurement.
{"formula": "V12NiPt3", "space_group": "Pmmm", "property": "a calculation that gave no result", "of": {"calculation": "magnetocrystalline anisotropy", "settings": {"functional": "r2SCAN", "self-consistent": false}}, "method": {"name": "magnetocrystalline anisotropy, for the crystal as relaxed in r²SCAN", "program": "dft"}, "notes": ["The remaining notes are on the crystal's structure and ground state.", "r²SCAN can give a metal moments that are too large, or that the real one lacks, and can choose the wrong order."], "caution": "The crystal's structure or ground state is in some doubt; see the notes after the results.", "structure": {"cell": {"a": 4.761, "b": 4.761, "c": 9.512}, "sites": [["V", "2i", 0.2555, 0, 0], ["V", "2j", 0.2513, 0, 0.5], ["V", "2r", 0, 0.5, 0.1221], ["V", "2r", 0, 0.5, 0.3736], ["V", "4v", 0.5, 0.2529, 0.2447], ["Ni", "1f", 0.5, 0.5, 0], ["Pt", "1h", 0.5, 0.5, 0.5], ["Pt", "2q", 0, 0, 0.2494]], "relaxed_in": "r²SCAN", "starting_structure": "a guess, made by putting other elements into another crystal's structure, and relaxing or resizing it with learned potentials"}, "ground_state": {"method": "r²SCAN", "program": "dft", "energy_above_hull_meV_per_atom": 16, "magnetic_order": "antiferromagnetic"}, "notes_on_the_results": {"notes": ["The anisotropy is not settled, since the spins' response to spin–orbit coupling comes out unstable. An unstable response may be the method's fault, or the calculated collinear order may be no minimum.", "The remaining notes are on the crystal's structure and ground state.", "In its magnetic order, a distortion shifts atoms by up to 0.01 Å, which is averaged out in the structure that is given."]}, "run_times": {"this_calculation": ["r²SCAN single point with force-theorem magnetic anisotropy, stopped by an error, 3 runs (16 atoms, 192 k-points, spin-polarised): 4.9 to 6.7 min each on 16 vCPUs, summing to 18 min."]}}